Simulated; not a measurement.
{"title": "Diffusion of Sn through WC, as an interstitial", "series": ["Guests in WC, between the sites", "Sn in conducting carbides, between the sites"], "method": "Plane-wave PAW DFT in our DFT code, in a neutral periodic cell of the ideal crystal, of fixed size, at 0 K, with no zero-point energy or spin–orbit coupling. The learned potential PET-OMat-S 1.0 proposed starting structures, and gives none of the values. r²SCAN relaxed them with quicker settings: a 2×2×2 k-mesh, a smearing of 0.2 eV, coarser grids, larger cores for a host's late metals, and plane waves that fade out around 390 eV. r²SCAN's energies are single points at those structures, on a 6×6×6 mesh (interpolated from a coarser one) with that cutoff at 390 eV and a search for lower electronic and magnetic states, and are extrapolated from a smearing of 0.1 eV to none. PBEsol, RPBE and optB86b-vdW gave single points on the coarse mesh, with spin only where r²SCAN has moments and with those structures stretched to each one's own lattice, and take r²SCAN's correction for the mesh.", "search": "The potential found 16 forms and tried 126 paths between them. r²SCAN then made 33 relaxations, screened the saddles that could matter by single points, and made 21 climbing-image elastic bands, from bent starts. No saddle's vibrations were calculated. The search lets the guest push out a host atom that stays near, but adds no other defect to the ideal crystal. This is diffusion through the perfect lattice, while in a real film grain boundaries are often much faster.", "definitions": "The migration barrier is the highest saddle of the lowest path found on which the guest can travel without end, over the defect's lowest form. The highest saddle over the guest's own element is the solution energy plus the barrier. The guest comes from white (β) Sn. The host's formation energy takes its carbon from diamond. A relaxation volume is by how much the defect would swell the crystal at a fixed shape (which the bulk modulus also assumes), and directions are on the conventional cell's three axes.", "known_errors": "Interstitials' barriers in compounds haven't been checked against measurements. In tests, a final mesh 1.6 times as dense moved 9 barriers by 0.01 eV on average (0.4% of their size, and 0.03 eV at most), and 21 vacancies' formation energies by 0.03 eV on average (1.4% of their size, and 0.13 eV at most). Cells of twice the size moved 14 barriers by 0.09 eV on average (3.0% of their size, and 0.39 eV at most), and 12 vacancies' formation energies by 0.07 eV on average (2.3% of their size, and 0.29 eV at most). VASP in our DFT code's place moved 7 barriers by 0.01 eV on average (0.3% of their size, and 0.02 eV at most), and 4 vacancies' formation energies by 0.01 eV on average (0.3% of their size, and 0.02 eV at most). The search can miss a lower path or form. Of 53 routes that a test searched again, twice as hard and with other potentials, 4 ended with a saddle or a resting form over 0.1 eV lower, and 2 with one that much higher, by up to 23% of the barrier. ", "host": {"name": "WC", "structure": "WC type", "space_group": "P-6m2 (187)", "r²SCAN lattice constants, Å": [2.913, 2.913, 2.836], "r²SCAN bulk modulus, GPa": 404, "supercell": "128 sites, at least 11.34 Å from their images", "formation energy, eV per atom": {"r²SCAN": -0.23, "PBEsol": -0.25, "RPBE": -0.2, "optB86b-vdW": -0.25}, "r²SCAN mean Bader charges, e": {"W": 1.49, "C": -1.49}, "r²SCAN chemical potentials, in eV from the pure elements'": {"W-rich": {"W": 0.0, "C": -0.46}, "C-rich": {"W": -0.46, "C": 0.0}}}, "values": {"migration barrier, eV": {"r²SCAN": 2.52, "PBEsol": 2.65, "RPBE": 2.65, "optB86b-vdW": 2.67}, "solution energy, eV": {"r²SCAN": 14.06, "PBEsol": 13.68, "RPBE": 13.49, "optB86b-vdW": 13.57}, "highest saddle over the guest's own element, eV": {"r²SCAN": 16.58, "PBEsol": 16.33, "RPBE": 16.14, "optB86b-vdW": 16.24}, "directions": "That barrier is for travel within the (0 0 1) plane or any equivalent. No way in all three dimensions was established.", "agreement": "r²SCAN, PBEsol, RPBE and optB86b-vdW put the migration barrier from 2.52 to 2.67 eV, a spread of 6% of r²SCAN's value."}, "rates": {"about": "Each is log₁₀ of a rate in s⁻¹, as ν exp(−E/kT) with that functional's energy. ν is 5.5 THz, the frequency in a sine-shaped well of the limiting hop's r²SCAN height, length and mass. That leaves out the entropy and the number of equivalent hops, which can add two or more decades, and an error of 0.1 eV is 0.75 decades at 400 °C.", "one interstitial's passages over the highest saddle": {"100 °C": {"r²SCAN": -21.2, "PBEsol": -23.1, "RPBE": -23.0, "optB86b-vdW": -23.3}, "400 °C": {"r²SCAN": -6.1, "PBEsol": -7.1, "RPBE": -7.1, "optB86b-vdW": -7.2}, "800 °C": {"r²SCAN": 0.9, "PBEsol": 0.3, "RPBE": 0.3, "optB86b-vdW": 0.2}}}, "the lowest form, in r²SCAN": {"form": "The guest is on a site of C, 0.09 Å from its centre. Empty or shared site: C (2.8 Å from the guest). An atom of C (2.8 Å from the guest) lies off the sites, 1.3 Å from an atom of C. An atom of C (2.8 Å from the guest) lies off the sites, 1.3 Å from an atom of C.", "guest's nearest atoms' distances, Å": {"W": [2.44, 2.44, 2.44, 2.44, 2.44, 2.46], "C": [2.81, 2.81, 2.93, 2.93, 2.94, 2.98, 2.98, 2.99, 2.99]}, "guest's Bader charge, e": -0.02, "guest's Bader volume, Å³": 14.1, "guest's moment, μB": 0.0, "relaxation volume, Å³": 26.6, "atoms around the guest (x y z from it, Å)": "W 1.60 0.88 -1.61; W -1.61 0.88 -1.61; W -1.75 0.92 1.42; W 1.75 0.93 1.42; W -0.01 -1.97 1.44; W 0.00 -1.87 -1.60; C 0.65 -0.23 2.73; C -0.65 -0.23 2.73; C 1.50 2.51 -0.09; C -1.50 2.51 -0.09; C 0.00 -0.04 -2.93; C 2.98 -0.03 -0.09; C -2.98 -0.03 -0.09; C 1.46 -2.60 -0.08; C -1.47 -2.60 -0.08"}, "the highest saddle, in r²SCAN": {"on a hop in which": "an atom of C moves 1.77 Å and the guest moves 1.58 Å", "guest's nearest atoms' distances, Å": {"C": [2.01, 2.03, 2.05], "W": [2.38, 2.38, 2.43, 2.43, 2.51, 2.51]}, "guest's Bader charge, e": 0.45, "guest's Bader volume, Å³": 11.7, "guest's moment, μB": 0.0, "relaxation volume, Å³": 26.1, "atoms around the guest (x y z from it, Å)": "C 0.25 -2.00 0.00; C -1.31 1.54 0.00; C 1.84 0.90 0.00; W -1.42 -1.07 1.59; W -1.42 -1.07 -1.59; W 0.23 1.87 -1.54; W 0.23 1.87 1.54; W 1.77 -0.96 -1.50; W 1.77 -0.96 1.50; C -1.29 0.81 -2.85; C -1.29 0.81 2.85; C -2.75 -1.76 0.00; C 0.20 -1.77 -2.86; C 0.20 -1.77 2.86; C 1.67 0.81 -2.85; C 1.67 0.81 2.85; C 0.23 3.44 0.00"}, "path": {"about": "Energies here are r²SCAN's with the quicker settings, over form A, which is the lowest with the final ones. These hops can be repeated without end, and each round advances the guest by 2.52 Å along [1 -1 0] on average.", "forms": {"A": {"energy, eV": 0.0, "form": "The guest is on a site of C, 0.09 Å from its centre. Empty or shared site: C (2.8 Å from the guest). An atom of C (2.8 Å from the guest) lies off the sites, 1.3 Å from an atom of C. An atom of C (2.8 Å from the guest) lies off the sites, 1.3 Å from an atom of C."}, "B": {"energy, eV": 0.14, "form": "The guest is on a site of C, 0.04 Å from its centre. Empty or shared site: C (2.8 Å from the guest). An atom of C (2.2 Å from the guest) lies off the sites, 1.29 Å from an atom of C. An atom of C (3.1 Å from the guest) lies off the sites, 1.29 Å from an atom of C."}, "C": {"energy, eV": 0.3, "form": "The guest is on a site of C, 0.22 Å from its centre. An atom of C (2.1 Å from the guest) lies off the sites, 1.58 Å from an atom of C."}, "D": {"energy, eV": 2.29, "form": "The guest lies off the sites, 1.68 Å from the nearest."}}, "hops": [{"from": "A", "to": "B", "in which": "an atom of C moves 0.78 Å", "top, eV": 0.24}, {"from": "B", "to": "C", "in which": "an atom of C moves 2.77 Å", "top, eV": 1.63}, {"from": "C", "to": "D", "in which": "an atom of C moves 1.77 Å and the guest moves 1.58 Å", "top, eV": 2.43}, {"from": "D", "to": "C", "in which": "an atom of C moves 1.77 Å and the guest moves 1.58 Å", "top, eV": 2.43}, {"from": "C", "to": "B", "in which": "an atom of C moves 2.77 Å", "top, eV": 1.63}, {"from": "B", "to": "A", "in which": "an atom of C moves 0.78 Å", "top, eV": 0.24}]}, "run_times": ["r²SCAN relaxation of the perfect supercell, in our DFT code (128 atoms): 47 s on 16 vCPUs (AMD EPYC).", "r²SCAN single points at the full cutoff, on the fine mesh with a search for lower electronic states, and on the coarse mesh, in our DFT code, 3 runs (128 to 129 atoms): 577 to 1,025 s each on 16 vCPUs (AMD EPYC, Intel Xeon).", "single points in PBEsol, RPBE, optB86b-vdW, in our DFT code, 2 runs (128 to 129 atoms): 96 to 291 s each on 8 vCPUs (AMD EPYC, AMD EPYC 9755).", "relaxations of a reference crystal or molecule in each functional, in our DFT code, 8 runs (1 to 8 atoms): 4 to 49 s each on 8 vCPUs (AMD EPYC).", "a search for forms and paths with the learned potential PET-OMat-S 1.0, which only proposes structures (129 atoms): 6,018 s on 8 vCPUs (AMD EPYC).", "a stretch of the search for the lowest path, which is many r²SCAN relaxations and elastic bands, in our DFT code, 6 runs (129 atoms): 65 to 4,068 s each on 16 vCPUs (AMD EPYC, Intel Xeon)."]}